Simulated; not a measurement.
{"series": "Defects on a site of O in monoclinic HfO2, at the charge +2", "what_changes": "the guest", "about": "These values are gathered from the members' own records, and the series may have further members that aren't given here. A pair of members is compared in the methods that have both. The methods disagree on it if two put it in opposite orders, each by more than any stated margin, and it's otherwise too close to tell if one is within that margin. Signs are counted likewise. A percentage is null where the mean size is within the margin. Agreement between methods doesn't show that they're right.", "quantities": [{"quantity": "the relaxation volume with the Fermi level tied to the conduction band's edge, in Å³", "methods_and_checks": ["Plane-wave PAW DFT, from supercells' stresses, with each method on its own lattice. Against measurements, and as a share of their mean size, HSE06 missed the volumes of 12 dopants in Si, Ge, GaAs and diamond by 20% on average, the pressure shifts of 16 levels in Si, Ge, GaAs and InP by 19%, and the traceless dipoles of 6 defects in Si and diamond by 26%, with every clear sign right. Most of those levels' shifts are largely the band's own. No other host was checked, and so no oxide or nitride."], "members": [{"member": "N on a site of O", "HSE06": 3.4, "DD-r²SCAN": 5.0, "r²SCAN": 4.7}, {"member": "S on a site of O", "HSE06": 7.1, "DD-r²SCAN": 8.2, "r²SCAN": 8.0}, {"member": "Se on a site of O", "HSE06": 9.9, "DD-r²SCAN": 11.0, "r²SCAN": 11.0}, {"member": "Te on a site of O", "HSE06": 15.2, "DD-r²SCAN": 16.4, "r²SCAN": 16.2}, {"member": "a vacancy of O", "HSE06": 0.7, "DD-r²SCAN": 2.0, "r²SCAN": 1.6}], "agreement": {"margin": 0.7, "all methods": {"on_each_member's_sign": {"agree": 4, "disagree": 0, "too_close_to_tell": 1}, "on_each_pair's_order": {"agree": 10, "disagree": 0}}, "DD-r²SCAN against HSE06": {"on_each_member's_sign": {"agree": 4, "disagree": 0, "too_close_to_tell": 1}, "on_each_pair's_order": {"agree": 10, "disagree": 0}, "mean_difference": 1.26, "mean_absolute_difference_as_percent_of_the_mean_size": 17.4, "mean_absolute_difference_in_changes_between_members_as_percent_of_their_mean_size": 3.4}, "r²SCAN against HSE06": {"on_each_member's_sign": {"agree": 4, "disagree": 0, "too_close_to_tell": 1}, "on_each_pair's_order": {"agree": 10, "disagree": 0}, "mean_difference": 1.04, "mean_absolute_difference_as_percent_of_the_mean_size": 14.3, "mean_absolute_difference_in_changes_between_members_as_percent_of_their_mean_size": 2.8}}}]}